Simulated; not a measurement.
{"title": "Diffusion of Ir through Ta₅N₆, as an interstitial", "series": ["Guests in Ta₅N₆, between the sites", "Ir in conducting nitrides, between the sites"], "method": "Plane-wave PAW DFT in our DFT code, in a neutral periodic cell of the ideal crystal, of fixed size, at 0 K, with no zero-point energy or spin–orbit coupling. The learned potential PET-MAD-S 1.6 proposed starting structures, and gives none of the values. r²SCAN relaxed them with quicker settings: a 2×2×1 k-mesh, a smearing of 0.2 eV, coarser grids, larger cores for a host's late metals, and plane waves that fade out around 390 eV. r²SCAN's energies are single points at those structures, on a 7×7×3 mesh (interpolated from a coarser one) with that cutoff at 570 eV and a search for lower electronic and magnetic states, and are extrapolated from a smearing of 0.1 eV to none. PBEsol, RPBE and optB86b-vdW gave single points on the coarse mesh, with spin only where r²SCAN has moments and with those structures stretched to each one's own lattice, and take r²SCAN's correction for the mesh. Tantalum has 13 valence electrons.", "search": "The potential found 31 forms and tried 132 paths between them. r²SCAN then made 31 relaxations, screened the saddles that could matter by single points, and made 18 climbing-image elastic bands, from bent starts. No saddle's vibrations were calculated. The search lets the guest push out a host atom that stays near, but adds no other defect to the ideal crystal. This is diffusion through the perfect lattice, while in a real film grain boundaries are often much faster.", "definitions": "The migration barrier is the highest saddle of the lowest path found on which the guest can travel without end, over the defect's lowest form. The highest saddle over the guest's own element is the solution energy plus the barrier. The guest comes from face-centred cubic Ir. A relaxation volume is by how much the defect would swell the crystal at a fixed shape (which the bulk modulus also assumes), and directions are on the conventional cell's three axes.", "known_errors": "Interstitials' barriers in compounds haven't been checked against measurements. In tests, a final mesh 1.6 times as dense moved 9 barriers by 0.01 eV on average (0.4% of their size, and 0.03 eV at most), and 21 vacancies' formation energies by 0.03 eV on average (1.4% of their size, and 0.13 eV at most). Cells of twice the size moved 14 barriers by 0.09 eV on average (3.0% of their size, and 0.39 eV at most), and 12 vacancies' formation energies by 0.07 eV on average (2.3% of their size, and 0.29 eV at most). VASP in our DFT code's place moved 7 barriers by 0.01 eV on average (0.3% of their size, and 0.02 eV at most), and 4 vacancies' formation energies by 0.01 eV on average (0.3% of their size, and 0.02 eV at most). The search can miss a lower path or form. Of 53 routes that a test searched again, twice as hard and with other potentials, 4 ended with a saddle or a resting form over 0.1 eV lower, and 2 with one that much higher, by up to 23% of the barrier. ", "host": {"name": "Ta₅N₆", "structure": "Nb₅N₆ type, with ordered metal vacancies", "space_group": "P6_3/mcm (193)", "r²SCAN lattice constants, Å": [5.186, 5.186, 10.42], "r²SCAN bulk modulus, GPa": 306, "supercell": "176 sites, at least 10.37 Å from their images", "formation energy, eV per atom": {"r²SCAN": -1.3, "PBEsol": -1.31, "RPBE": -0.93, "optB86b-vdW": -1.3}, "r²SCAN mean Bader charges, e": {"Ta": 2.05, "N": -1.71}}, "values": {"migration barrier, eV": {"r²SCAN": 2.89, "PBEsol": 3.13, "RPBE": 2.68, "optB86b-vdW": 2.95}, "solution energy, eV": {"r²SCAN": 5.4, "PBEsol": 5.6, "RPBE": 5.33, "optB86b-vdW": 5.42}, "highest saddle over the guest's own element, eV": {"r²SCAN": 8.29, "PBEsol": 8.73, "RPBE": 8.01, "optB86b-vdW": 8.38}, "directions": "That barrier is for travel within the (0 0 1) plane or any equivalent.", "migration barrier in all three dimensions (an upper bound), eV": {"r²SCAN": 4.16, "PBEsol": 4.25, "RPBE": 4.03, "optB86b-vdW": 4.07}, "agreement": "r²SCAN, PBEsol, RPBE and optB86b-vdW put the migration barrier from 2.68 to 3.13 eV, a spread of 16% of r²SCAN's value."}, "rates": {"about": "Each is log₁₀ of a rate in s⁻¹, as ν exp(−E/kT) with that functional's energy. ν is 2.1 THz, the frequency in a sine-shaped well of the limiting hop's r²SCAN height, length and mass. That leaves out the entropy and the number of equivalent hops, which can add two or more decades, and an error of 0.1 eV is 0.75 decades at 400 °C.", "one interstitial's passages over the highest saddle": {"100 °C": {"r²SCAN": -26.7, "PBEsol": -29.9, "RPBE": -23.9, "optB86b-vdW": -27.5}, "400 °C": {"r²SCAN": -9.3, "PBEsol": -11.1, "RPBE": -7.7, "optB86b-vdW": -9.8}, "800 °C": {"r²SCAN": -1.2, "PBEsol": -2.4, "RPBE": -0.3, "optB86b-vdW": -1.5}}}, "the lowest form, in r²SCAN": {"form": "The guest lies off the sites, 1.55 Å from the nearest.", "guest's nearest atoms' distances, Å": {"N": [1.98, 2.02, 2.36, 2.5], "Ta": [2.57]}, "guest's Bader charge, e": -0.18, "guest's Bader volume, Å³": 15.5, "guest's moment, μB": 0.0, "relaxation volume, Å³": 16.6, "atoms around the guest (x y z from it, Å)": "N 1.46 1.25 0.48; N -1.84 -0.75 0.39; N 1.06 -2.06 0.45; N -0.73 1.01 -2.16; Ta 0.08 2.48 -0.69; Ta -0.77 1.14 2.18; Ta -2.31 1.07 -0.66; Ta 1.88 -0.48 1.89; Ta -0.71 -1.97 1.86; N 1.98 -0.55 -2.14; N -0.74 -2.08 -2.08; Ta 2.74 0.95 -0.95; N -1.58 2.57 0.67; Ta -2.53 -2.04 -0.96"}, "the highest saddle, in r²SCAN": {"on a hop in which": "an atom of Ta moves 3.16 Å and the guest moves 2.56 Å", "guest's nearest atoms' distances, Å": {"N": [1.92, 1.95], "Ta": [2.44]}, "guest's Bader charge, e": -0.08, "guest's Bader volume, Å³": 17.1, "guest's moment, μB": 0.0, "relaxation volume, Å³": 24.2, "atoms around the guest (x y z from it, Å)": "N 0.71 1.08 -1.43; N -0.21 -0.83 1.76; Ta 1.03 -2.20 0.25; N -2.12 -0.69 -1.35; Ta 1.61 2.14 0.18; Ta -1.58 -2.19 -0.02; Ta -0.29 -0.57 -2.65; N 0.53 -2.22 -1.60; N -0.18 2.49 1.35; Ta 0.59 0.89 2.76; N 2.41 0.94 1.51; N -2.89 0.89 1.36; N -2.01 2.44 -1.19; N 3.16 -0.68 -1.29; Ta -1.98 -0.58 2.82"}, "path": {"about": "Energies here are r²SCAN's with the quicker settings, over form A, which is the lowest with the final ones. These hops can be repeated without end in this periodic cell, if perhaps not in an endless crystal, and each round advances the guest by 2.59 Å along [1 0 0] on average.", "forms": {"A": {"energy, eV": 0.0, "form": "The guest lies off the sites, 1.55 Å from the nearest."}, "B": {"energy, eV": 0.71, "form": "The guest is on a site of Ta, 0.12 Å from its centre. An atom of Ta (3.2 Å from the guest) lies off the sites, 2.15 Å from an atom of N."}}, "hops": [{"from": "A", "to": "B", "in which": "an atom of Ta moves 3.16 Å and the guest moves 2.56 Å", "top, eV": 2.9}, {"from": "B", "to": "A", "in which": "an atom of Ta moves 3.16 Å and the guest moves 2.56 Å", "top, eV": 2.9}, {"from": "A", "to": "A", "in which": "the guest moves 1.6 Å", "top, eV": 0.36}]}, "notes_on_the_results": {"doubts": ["In r²SCAN this ideal crystal would gain by forming vacancies at any chemical potentials, so a real one probably differs from it, and nothing is given for an equilibrium."]}, "run_times": ["r²SCAN relaxation of the perfect supercell, in our DFT code (176 atoms): 78 s on 16 vCPUs (AMD EPYC).", "r²SCAN single points at the full cutoff, on the fine mesh with a search for lower electronic states, and on the coarse mesh, in our DFT code, 7 runs (176 to 177 atoms): 45 to 62 s each on one H100.", "single points in PBEsol, RPBE, optB86b-vdW, in our DFT code, 2 runs (176 to 177 atoms): 16 to 53 s each on one H100.", "relaxations of a reference crystal or molecule in each functional, in our DFT code, 8 runs (1 to 22 atoms): 7 to 62 s each on 8 vCPUs (AMD EPYC).", "a search for forms and paths with the learned potential PET-MAD-S 1.6, which only proposes structures (177 atoms): 3,996 s on 8 vCPUs (Intel Xeon).", "a stretch of the search for the lowest path, which is many r²SCAN relaxations and elastic bands, in our DFT code (177 atoms): 878 s on one H100."]}